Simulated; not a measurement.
{"formula": "Li2GdIO6", "space_group": "R-3", "property": "refractive index and optical absorption", "method": {"name": "r²SCAN by independent particles, moved to HSE06's gap, without excitons, local fields, phonons or spin–orbit coupling", "program": "dft", "known_error": "We have no test on magnets, and in our tests on 54 other crystals with direct gaps over 1.2 eV, it missed the refractive index measured below the gap by 3% on average."}, "notes": ["In a magnet one shift for all transitions is crude, and those within an ion's own shell, which colour many such crystals, are missing. If p, d or f levels of I form a band edge, spin–orbit coupling mixes them, which can brighten a weak or forbidden transition, though not one that parity forbids, and can shrink the spread between polarisations. r²SCAN misplaces the f levels of Gd, so the transitions from or to them are unreliable.", "Coordinates of k are in the reciprocal axes of the conventional cell.", "The remaining notes are on the crystal's structure and ground state.", "The gap in r²SCAN is typically 20 to 30% too narrow, by our tests.", "r²SCAN can choose the wrong magnetic order, or give one to a crystal that really has none."], "caution": "The crystal's structure or ground state is in some doubt; see the notes after the results.", "structure": {"cell": {"a": 5.149, "c": 15.444}, "sites": [["Li", "6c", 0, 0, 0.1975], ["Gd", "3a", 0, 0, 0], ["I", "3b", 0, 0, 0.5], ["O", "18f", 0.0175, 0.3087, 0.569]], "relaxed_in": "r²SCAN", "starting_structure": "a guess, made by putting other elements into another crystal's structure, and relaxing or resizing it with learned potentials"}, "values": {"refractive_index_at_long_wavelengths": 1.84, "electronic_permittivity": 3.37, "refractive_index_at_589_nm": 1.86, "refractive_index_at_589_nm_by_polarisation": {"across c": 1.85, "along c": 1.89}, "birefringence_at_long_wavelengths": 0.034, "birefringence_at_589_nm": 0.036, "abbe_number": 45, "onset_of_direct_absorption_at_1_per_μm_eV": 5.11, "onset_above_band_gap_eV": 0.36, "onset_of_direct_absorption_at_10_per_μm_eV": 5.78, "direct_absorption_at_589_nm_per_μm": 0, "efficiency_of_an_ideal_solar_cell_0.5_μm_thick_by_direct_absorption_percent": 0.0}, "ground_state": {"method": "r²SCAN", "program": "dft", "energy_above_hull_meV_per_atom": 0, "magnetic_order": "ferromagnetic", "kind_of_order_is_decided_in_this_method": false}, "notes_on_the_results": {"notes": ["Every transition is moved up by 1.21 eV, which makes the least direct gap 5.00 eV, as in HSE06. The band gap in HSE06 is 4.75 eV, and without phonons nothing is absorbed between the two.", "The transition across r²SCAN's least direct gap, at the zone-boundary point k = (0, 0.5, 1), is forbidden or nearly so: its Kane energy 2|p|²/m is under 0.01 eV. No transition at that point up to 3.0 eV higher has a mean Kane energy of 1 eV.", "Some polarisation reaches 1 per μm at 5.08 eV, and at 5.16 eV all of them do, a spread of 0.09 eV. By axis, it is first reached at 5.16 eV across c and 5.08 eV along c.", "Up to 12 eV, the mean ε₂, smoothed by 0.1 eV, has peaks of 2.3 at 6.4 eV and 5.8 at 10.9 eV.", "The onsets share the error of HSE06's gap. In our tests on crystals other than halides to which it gave 4 to 6 eV, HSE06 missed 14 measured band gaps by 0.4 eV on average, nearly always too narrow, and 28 edges of absorption by as much, either way.", "The remaining notes are on the crystal's structure and ground state.", "The magnetic order is undecided, since the lowest states are too close to rank with confidence.", "The gap depends on the order: in r²SCAN and on the same k-points, another state, with opposed spins and no net moment, has a gap that is 0.16 eV wider."]}, "run_times": {"this_property": ["HSE06 single point with band energies (10 atoms, 50 k-points, bands at 3 k-points, spin-polarised): 20 s on 16 vCPUs (Intel Xeon).", "r²SCAN single point with independent-particle optics (10 atoms, 392 k-points, 82 bands, k·p interpolation between the k-points, spin-polarised): 52 s on 16 vCPUs (Intel Xeon).", "r²SCAN single point with independent-particle optics (10 atoms, 392 k-points, 1 k-point for the optics, 29 empty bands, spin-polarised): 26 s on 16 vCPUs (Intel Xeon).", "Together these used 26 vCPU-minutes."]}}